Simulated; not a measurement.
{"formula": "Mg3Nb2O8", "space_group": "Cmce", "property": "orbital make-up of the electronic states", "method": {"name": "r²SCAN, with Löwdin's projections of the states", "program": "our DFT code", "known_error": "In our tests on 61 crystals, our DFT code and VASP agreed within 0.05 eV on a centre and 1 point on a share nine times in ten, but another choice of orbitals often changes a share by 10 to 60% of itself, and typically moves a centre by 0.1 eV, or by 0.3 for an early metal's d and 0.7 for a metal's p."}, "notes": ["Our DFT code projects the states on free atoms' orbitals, made orthogonal by Löwdin's method, and our own script averages over energy, so counts and shares are approximate.", "A shell's centre is the mean energy of the middle 80% of its filled states, over all its element's atoms, and its marks are the means around their 10% and 90% points. Its count includes its share of the bonds, so a formally empty shell has one too.", "What a shell has below the lowest energy that is counted, as in the 2s bands of N, O and F, is left out, so its count can be short.", "Energies are from the valence-band top, and states are counted down to −12 eV. A shell may have gaps between its marks, so its centre is a mean and needn't be a level. Weight in a distant band can pull a mark far out, and the centre too.", "The shares of the highest filled and the lowest empty state are means over any states that are degenerate with them. Those within 0.3 eV can differ, since a flatter band nearby can outweigh that state.", "The rest of the states lies in shells that aren't named, such as most elements' outer s, or in no orbital, as between the atoms. Most metals' empty p shells aren't projected on, so their neighbours' counts and shares take in part of that weight.", "The remaining notes are on the crystal's structure and ground state.", "In a wide-gap oxide of Ti, V, Nb, Ta, Mo or W, the gap in r²SCAN is typically 0 to 15% below the measured edge of absorption, by our tests."], "structure": {"cell": {"a": 6.124, "b": 11.861, "c": 8.574}, "sites": [["Mg", "4a", 0, 0, 0], ["Mg", "8e", 0.25, 0.1305, 0.25], ["Nb", "8f", 0, 0.1246, 0.6176], ["O", "8f", 0, 0.0011, 0.2423], ["O", "8f", 0, 0.2434, 0.2322], ["O", "16g", 0.2418, 0.1163, 0.4917]], "relaxed_in": "r²SCAN", "starting_structure": "a guess, made by putting other elements into another crystal's structure, and relaxing or resizing it with learned potentials"}, "values": {"filled_shells": {"Nb 4d": {"electrons_per_atom": 2.6, "centre_eV": -3.16, "lower_mark_eV": -4.2, "upper_mark_eV": -1.8}, "O 2p": {"electrons_per_atom": 5.1, "centre_eV": -2.0, "lower_mark_eV": -3.9, "upper_mark_eV": -0.5}}, "shares_within_0.3_eV_of_the_valence_band_top_percent": {"O 2p": 96, "Nb 4d": 1, "the rest": 2}, "shares_within_0.3_eV_of_the_conduction_band_bottom_percent": {"Nb 4d": 67, "O 2p": 24, "the rest": 8}, "shares_of_the_highest_filled_state_percent": {"O 2p": 97, "Nb 4d": 1, "the rest": 2}, "shares_of_the_lowest_empty_state_percent": {"Nb 4d": 69, "O 2p": 24, "the rest": 6}}, "ground_state": {"method": "r²SCAN", "program": "our DFT code", "energy_above_hull_meV_per_atom": 46, "magnetic_order": "none"}, "run_times": {"this_property": ["Our DFT code, r²SCAN single point with density of states (26 atoms, 75 k-points, 700-point k-mesh for the density of states): 25 s on 16 vCPUs (AMD EPYC)."]}}